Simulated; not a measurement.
{"formula": "Sr4Hf3SnO12", "space_group": "P-1", "property": "effective masses", "method": {"name": "r²SCAN without spin–orbit coupling or phonons, as the bare bands' conductivity masses, averaged over each edge's carriers at 300 K", "program": "The DFT code and BoltzTraP2 26.3.1", "known_error": "We have no test on bands as narrow as its holes', whose masses depend strongly on the functional, and whose real carriers often hop as small polarons, while in our tests the electrons' masses of 12 semiconductors were 8% off HSE06's."}, "notes": ["A carrier's mass is the harmonic mean over directions.", "The distance to the next band is the least at one k-point, among the states within 0.1 eV of the edge.", "The calculated cell is nearly 2 copies of a smaller one. That folds the bands, so the next band can be the same one, brought from another wavevector.", "The remaining notes are on the crystal's structure and ground state.", "The gap in r²SCAN is typically 20 to 30% too narrow, by our tests."], "structure": {"cell": {"a": 5.757, "b": 5.779, "c": 8.146, "alpha": 90.03, "beta": 90.02, "gamma": 90.03}, "sites": [["Sr", "2i", 0.0061, 0.5249, 0.2511], ["Sr", "2i", 0.4955, 0.0256, 0.2514], ["Hf", "1a", 0, 0, 0], ["Hf", "1b", 0, 0, 0.5], ["Hf", "1e", 0.5, 0.5, 0], ["Sn", "1h", 0.5, 0.5, 0.5], ["O", "2i", 0.0668, 0.0145, 0.7498], ["O", "2i", 0.215, 0.285, 0.035], ["O", "2i", 0.2227, 0.2787, 0.4638], ["O", "2i", 0.2792, 0.7775, 0.4647], ["O", "2i", 0.2851, 0.7848, 0.0346], ["O", "2i", 0.4323, 0.5134, 0.749]], "relaxed_in": "r²SCAN", "starting_structure": "a guess, made by putting other elements into another crystal's structure, and relaxing or resizing it with learned potentials"}, "values": {"electron_mass_mₑ": 0.48, "electron_masses_by_direction_mₑ": {"at 11° from b": 0.44, "at 10° from the normal to the bc plane": 0.48, "at 8° from c": 0.53}, "electron_density_of_states_mass_mₑ": 0.48, "effective_density_of_conduction_states_at_300_K_per_cm3": 8.3e+18, "distance_to_the_next_conduction_band_eV": 0.03, "hole_mass_mₑ": 4.1, "hole_masses_by_direction_mₑ": {"at 18° from [1−10]": 3.4, "at 17° from the normal to the ab plane": 4.0, "at 25° from [110]": 5.3}, "hole_density_of_states_mass_mₑ": 7.0, "effective_density_of_valence_states_at_300_K_per_cm3": 4.7e+20, "distance_to_the_next_valence_band_eV": 0.0}, "ground_state": {"method": "r²SCAN", "program": "dft", "energy_above_hull_meV_per_atom": 0, "magnetic_order": "none"}, "run_times": {"this_property": ["r²SCAN single point with band energies, 5 runs (20 atoms, 36 k-points): from 17 s (bands at 98 k-points) to 30 s (bands at 320 k-points) on 16 vCPUs (AMD EPYC), summing to 1.9 min.", "r²SCAN single point with band energies (20 atoms, 36 k-points, bands at 1 k-point): 17 s on 4 vCPUs (AMD EPYC).", "BoltzTraP2, band interpolation and Boltzmann transport (20 atoms, 13 bands, 627 irreducible k-points): 10 s on 4 vCPUs (Intel Xeon).", "Together these used 32 vCPU-minutes."]}}